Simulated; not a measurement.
{"reaction": "Sc(Me-amd)3 + H → Sc(CH3NC(CH3)NCH2)(Me-amd)2 + H2", "what": "Abstraction in the gas: H takes H from C.", "abbreviations": {"Me-amd": "N,N'-dimethylacetamidinate, C4H9N2"}, "about": "One reaction of two uncharged molecules in the gas. The first is a precursor for atomic layer or chemical vapour deposition, a fragment of one or the product of its earlier exchanges, and the other a co-reactant, etchant, by-product or radical that it may meet. Such reactions run where doses overlap, and are only analogues of those on a surface. The reaction was listed by rule, so the same pair may react faster in another way, and its molecules may never have been made. Each is taken as a monomer, though some, such as BH3 and many of Al's, dimerise. Formulas show which atoms are joined, and no multiple bonds.", "method": {"program": "PySCF 2.15.1, in Gaussian basis sets with density fitting. Elements beyond Kr have scalar-relativistic core potentials, and lighter ones no relativity.", "search": "The learned potential OrbMol-v2 searched each molecule's shapes, conformers and spins. It sought the path from random guesses with the bonds half made, and by drawing the free molecules together, and followed each saddle down on both sides. Isomers of one complex are taken to interconvert freely.", "structures": "The lowest few forms of each molecule and the lowest path's saddles were relaxed in ωB97X-D3(BJ), in def2-TZVP with def2-SVP on C and H. So were that path's intermediates, and the reactants' complex and the deepest one where the potential binds them by over 34 kJ/mol, in one whole spin. That functional also gave the harmonic vibrations (by finite differences), the dipoles, the Mayer bond orders and the Hirshfeld charges, whose free atoms are spherical, spin-restricted Hartree–Fock ones.", "energies": "Single points on those structures in def2-TZVPD, with no counterpoise correction. ωB97M-V is the main method, and each molecule has the spin that is lowest in it. Open shells are unrestricted, and so is a singlet saddle, pair's complex or molecule with a partly filled d shell, where ωB97X-D3(BJ) finds that lower. Those states were tested for stability only in that functional, from which the others start. The d⁰ molecules of Cr, Ru and Os were tested too, unless a doubt says otherwise, but are taken as open shells only where all four functionals prefer that by 8 kJ/mol or more, since exact exchange favours it. Other singlet molecules are restricted and untested. r²SCAN has no exact exchange, and usually puts barriers too low. Spin–orbit coupling is left out, but for the levels of free O, OH and halogen atoms, which are from separate first-order PBE0 runs in our DFT code.", "thermal_terms": "Ideal gases at 1 bar, of rigid rotors with unscaled harmonic vibrations, each in one conformer. The entropy of modes under about 100 cm⁻¹ is damped by Grimme's formula. All the methods share these terms.", "rates": "Transition-state theory from the free reactants over each saddle, with Eckart's tunnelling. That is in series with their meeting, as hard spheres 5 Å across, and with the products' parting, by detailed balance with such a meeting (or for a single product, with its falling apart at kT/h). They're forward rates, in the limit of high pressure, with any complex in a steady state. An error of 10 kJ/mol changes one eightfold at 300 °C. The shared entropies' error can be tenfold too, and isn't in the spread."}, "known_errors": ["Against measurements on small molecules, ωB97M-V missed three of our five marks. Its reaction enthalpies are off by 7 kJ/mol on average (8%) in 27 cases with no transition metal, which passed, and by 20 (24%) in 14 with one, which missed. Its 16 rates of abstraction are off threefold on average, which passed. Its 12 other rates are off twentyfold, and their changes between like cases by 106%, which missed. The worst are its only two of transition metals: Ti(NMe2)4 with NH3 is ten million times too slow, for no known reason, and Fe(CO)4 with H2, which changes spin, 20,000 times too fast. Its 20 activation energies are off by 7 kJ/mol (42%), which missed. In that order CCSD(T), which lacks that Ti case, is off by 6%, 16%, elevenfold, eightfold and 21%. Four more cases have no calculated rate. Nearly all the rates are of silanes and germanes, and none is of Mo, W, Ru, Rh or Ir, nor of an exchange between centres, a silylation, an addition to an oxo or a transfer of O.", "In 47 random cases with a rate, most of them small, a separate search from other random starts gave one over ten times higher in 1 (2%), by 300,000 times, and over ten times lower in 2.", "DFT refines only the potential's lowest saddle for a stage, unless that fails. "], "molecules": {"Sc(Me-amd)3": {"spin": "singlet", "reacting_bonds": ["C–H 1.11 Å, order 0.95"], "charges_e": ["Sc +0.50", "C -0.06"], "dipole_D": 1.21, "symmetry_number": 3}, "H": {"spin": "doublet", "dipole_D": 0.0, "symmetry_number": 1}, "Sc(CH3NC(CH3)NCH2)(Me-amd)2": {"spin": "doublet", "charges_e": ["Sc +0.52"], "dipole_D": 0.23, "symmetry_number": 1}, "H2": {"spin": "singlet", "reacting_bonds": ["H–H 0.76 Å, order 1.00"], "dipole_D": 0.0, "symmetry_number": 2}}, "reaction_enthalpy_at_298_K_kJ_mol": {"ωB97M-V": -74.3, "PW6B95-D3(BJ)": -84.7, "PBE0-D3(BJ)": -74.7, "r²SCAN-D4": -92.6, "range": "18.3 kJ/mol, 22% of their mean size", "signs": "agree"}, "of_which_zero_point_kJ_mol": -9.0, "reaction_entropy_at_298_K_J_mol_K": 20.9, "ωB97M-V_reaction_free_energy_at_1_bar_kJ_mol": {"100 °C": -82.6, "200 °C": -85.5, "300 °C": -88.7, "400 °C": -92.1}, "paths": [{"whole_spin": "doublet", "tries": 224, "path": "The lowest found. A lower one may exist.", "stages": [{"saddle_between": "the reactants' complex and the products' complex, by descents on the potential, whose saddle is like this one", "imaginary_mode_cm-1": "844i", "enthalpy_over_the_free_reactants_at_298_K_kJ_mol": {"ωB97M-V": 6.2, "PW6B95-D3(BJ)": -6.9, "PBE0-D3(BJ)": -10.1, "r²SCAN-D4": -25.4, "range": "31.6 kJ/mol, 260% of their mean size", "signs": "differ"}, "of_which_zero_point_kJ_mol": -5.1, "entropy_at_298_K_J_mol_K": -93.7, "parting": ["C–H 1.22 Å, order 0.68"], "forming": ["H–H 1.14 Å, order 0.26"], "charge_on_the_first_reactants_atoms_e": 0.05, "spin_on_them": 0.46, "structure_Å": "Sc 0.00 0.00 0.00; C 0.68 2.09 2.68; H 0.87 1.65 3.68; H 0.17 3.06 2.84; H 1.66 2.30 2.23; N -0.06 1.21 1.81; C -1.26 0.74 2.14; C -1.92 1.12 3.45; H -1.31 0.75 4.29; H -1.98 2.21 3.54; H -2.93 0.70 3.54; N -1.79 -0.08 1.25; C -3.08 -0.71 1.43; H -3.29 -1.33 0.55; H -3.11 -1.38 2.32; H -3.90 0.02 1.52; C 3.18 0.21 -1.28; H 3.01 1.28 -1.45; H 4.18 0.10 -0.83; H 3.20 -0.28 -2.27; N 2.12 -0.30 -0.43; C 2.01 -1.60 -0.17; C 3.03 -2.61 -0.64; H 2.87 -2.81 -1.71; H 4.05 -2.21 -0.53; H 2.96 -3.55 -0.09; N 0.90 -1.93 0.48; C 0.55 -3.30 0.78; H 0.50 -3.94 -0.12; H 1.26 -3.77 1.49; H -0.44 -3.31 1.25; C -0.71 -1.73 -2.85; H -1.31 -1.63 -3.78; H 0.41 -1.98 -3.26; H -1.01 -2.63 -2.30; N -0.71 -0.59 -2.01; C -0.46 0.63 -2.49; C -0.33 0.90 -3.97; H -1.23 0.54 -4.49; H 0.52 0.33 -4.37; H -0.19 1.96 -4.19; N -0.30 1.54 -1.55; C 0.00 2.93 -1.84; H 0.95 3.05 -2.39; H -0.80 3.42 -2.41; H 0.11 3.47 -0.89; H 1.47 -2.17 -3.64"}], "lowest_complexes_found": [{"what": "the reactants' complex", "enthalpy_over_the_free_reactants_at_298_K_kJ_mol": {"ωB97M-V": 0.9, "PW6B95-D3(BJ)": -3.9, "PBE0-D3(BJ)": -4.3, "r²SCAN-D4": -13.0, "range": "13.9 kJ/mol, of values near zero", "signs": "too near zero to tell"}, "entropy_at_298_K_J_mol_K": -68.0, "parting": ["C–H 1.11 Å, order 0.93"], "forming": ["H–H 2.79 Å, order 0.00"], "charge_on_the_first_reactants_atoms_e": -0.02, "spin_on_them": 0.15}]}], "rates": {"°C": [100, 200, 300, 400], "log10_rate_constant_cm3_per_molecule_and_s": {"ωB97M-V": [-12.0, -11.6, -11.4, -11.2], "PW6B95-D3(BJ)": [-10.3, -10.3, -10.3, -10.2], "PBE0-D3(BJ)": [-9.9, -10.0, -10.0, -10.0], "r²SCAN-D4": [-8.7, -8.8, -8.9, -9.0], "range": [3.3, 2.8, 2.5, 2.2]}, "ωB97M-V_log10_chance_per_collision": [-3.3, -3.0, -2.8, -2.7], "ωB97M-V_limited_at_300_°C_by": "a saddle", "ωB97M-V_tunnelling_factor_at_the_highest_saddle": [1.5, 1.3, 1.2, 1.1]}, "run_times": ["search over shapes, conformers and spins, with the learned potential OrbMol-v2, 2 runs (45 to 46 atoms): 225 to 242 s each on 16 vCPUs (AMD EPYC).", "ωB97X-D3(BJ) relaxations and vibrations, and single points in four functionals, in PySCF, 2 runs (45 to 46 atoms): 16,553 to 17,932 s each on 32 vCPUs (AMD EPYC).", "ωB97X-D3(BJ) relaxations and vibrations, and single points in four functionals, in PySCF, 2 runs (1 to 2 atoms): 3 to 8 s each on 4 vCPUs (AMD EPYC).", "search over shapes, conformers and spins, with the learned potential OrbMol-v2 (2 atoms): 12 s on 4 vCPUs (Intel Xeon).", "search for a reaction's path, with the learned potential OrbMol-v2 (47 atoms): 3,541 s on 16 vCPUs (AMD EPYC).", "ωB97X-D3(BJ) saddle search and vibrations, and single points in four functionals, in PySCF (47 atoms): 16,716 s on 32 vCPUs (AMD EPYC).", "ωB97X-D3(BJ) relaxation of a complex, its vibrations, and single points in four functionals, in PySCF (47 atoms): 23,123 s on 32 vCPUs (AMD EPYC).", "search for a reaction's path, with the learned potential OrbMol-v2 (47 atoms): 2,359 s on 32 vCPUs (AMD EPYC)."]}